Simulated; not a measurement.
{"property": "segregation of a dopant, solute or vacancy to a planar fault", "host": "ZnSe", "host_structure": "zinc-blende", "fault": "coherent twin boundary on (1 1 1)", "guest": "a vacancy of Se, neutral", "series": ["Guests on sites of Se at the coherent twin boundary on (1 1 1) in zinc-blende ZnSe"], "definition": "A segregation energy is that of the cell with the guest at a site, less that with it at the reference, 7.8 Å from the fault's middle. A negative one means that the fault binds the guest. The twin is a rotated one, which keeps the crystal's polarity. The record is for this charge alone, which needn't be the stable one.", "method": "r²SCAN, with plane waves and PAW, in a fixed periodic cell of 240 sites, in which the faults lie 16 Å apart and the guest 13.9 Å from its images. The learned potential PET-MAD, which knows no charge, relaxed 15 starts, with the guest or its neighbours pushed off each site. r²SCAN relaxed every atom, from each ideal site, shaken and without symmetry. The plane waves faded out smoothly about a cutoff of 450 eV, with Gaussian smearing of 0.01 eV, and energies are taken to zero width. The k-mesh was 2×2×1, shifted off Γ. The DFT code's search for lower electronic states ran on each final structure, and included magnetic ones. HSE06 and PBEsol repeated the main sites as single points on r²SCAN's structures, at 300 and 300 eV. The structures were scaled by 0.994 for PBEsol, which brings the pure host to that functional's own volume. There is no spin–orbit coupling, and no vibration or temperature. Neighbours are listed out to 2.99 Å, or to 1.22 times the nearest one's distance if that is more. Each site was also relaxed from two starts with two of its neighbours drawn together, and from two with three.", "known_errors": "No segregation energy has been checked against a measurement. Wider or longer cells moved ten guests' energies by 0.003 eV (3%) on average, and at most by 0.019. A search with about three times the starts, and harder shakes, changed one of 32 cases drawn at random by over 0.01 eV: an interstitial H, by 0.08. None of those guests had a lone pair.", "doubts": ["Some of these results are doubtful; see the notes after them."], "segregation_energy_on_the_site_nearest_the_fault's_middle_eV": {"r2SCAN": -0.025, "HSE06": -0.026, "PBEsol": -0.03}, "agreement": "The methods agree on the sign. They span 0.005, or 19% of their mean size.", "sites": [{"height_ang": 1.23, "segregation_energy_eV": {"r2SCAN": -0.025, "HSE06": -0.026, "PBEsol": -0.03}, "r2SCAN": {"without_the_guest": {"stacking": "hexagonal", "neighbours_ang": "3 Zn at 2.454, 1 Zn at 2.459", "bader_charge_e": -0.84}, "neighbours_ang": "1 Zn at 1.843, 2 Zn at 1.869", "gap_on_a_mesh_that_misses_the_band_edges_eV": 2.4}}, {"height_ang": -2.05, "segregation_energy_eV": {"r2SCAN": 0.005, "HSE06": 0.005, "PBEsol": 0.006}, "r2SCAN": {"without_the_guest": {"stacking": "cubic", "neighbours_ang": "4 Zn at 2.455", "bader_charge_e": -0.84}, "neighbours_ang": "1 Zn at 1.844, 2 Zn at 1.874, 1 Zn at 2.991", "gap_on_a_mesh_that_misses_the_band_edges_eV": 2.41}}, {"height_ang": 4.5, "segregation_energy_eV": {"r2SCAN": 0.003}, "r2SCAN": {"without_the_guest": {"stacking": "cubic", "neighbours_ang": "4 Zn at 2.454", "bader_charge_e": -0.84}, "neighbours_ang": "2 Zn at 1.860, 1 Zn at 1.863, 1 Zn at 2.987", "gap_on_a_mesh_that_misses_the_band_edges_eV": 2.4}}, {"height_ang": -5.32, "segregation_energy_eV": {"r2SCAN": 0.002}, "r2SCAN": {"without_the_guest": {"stacking": "cubic", "neighbours_ang": "4 Zn at 2.454", "bader_charge_e": -0.84}, "neighbours_ang": "1 Zn at 1.852, 2 Zn at 1.864, 1 Zn at 2.986", "gap_on_a_mesh_that_misses_the_band_edges_eV": 2.35}}, {"height_ang": 7.77, "role": "the reference", "stands_at_eV": 0.0, "r2SCAN": {"without_the_guest": {"stacking": "cubic", "neighbours_ang": "4 Zn at 2.454", "bader_charge_e": -0.84}, "neighbours_ang": "1 Zn at 1.852, 2 Zn at 1.864, 1 Zn at 2.985", "gap_on_a_mesh_that_misses_the_band_edges_eV": 2.35}}], "relaxation_volume_at_the_reference_from_the_cell's_pressure_r2SCAN_ang3": -24.8, "clean_fault_r2SCAN": {"energy_mJ_per_m2": 9.2, "expansion_along_the_normal_ang": 0.012, "volume_for_each_site_ang3": 22.76}, "perfect_crystal_r2SCAN": {"space_group": "F-43m (216)", "unstrained_cell_to_which_the_indices_refer": {"a_ang": 5.667, "b_ang": 5.667, "c_ang": 5.667, "alpha": 90.0, "beta": 90.0, "gamma": 90.0}, "bulk_modulus_at_fixed_shape_and_sites_GPa": 65, "unstrained_gap_eV": 1.88}, "structures_r2SCAN": {"about": "The atoms are those nearest the guest, in Å from it, with z along the fault's normal.", "cell_ang": [[12.021, -6.94, 0.0], [0.0, 13.88, 0.0], [0.0, 0.0, 32.739]], "at_a_height_of_1.23_ang": ["Zn -0.230 -0.133 -1.824", "Zn -1.634 0.751 0.512", "Zn -0.166 -1.791 0.512", "Zn 2.451 1.415 0.981", "Se 1.820 1.051 -3.086", "Se -1.917 1.116 3.073", "Se 0.008 -2.218 3.073", "Se 1.886 -3.316 0.010", "Se -1.929 3.291 0.010", "Se -0.047 -2.268 -3.182", "Se -1.988 1.094 -3.182", "Se -2.006 -3.425 -0.012", "Se -3.969 -0.024 -0.012", "Se 2.031 1.172 3.306", "Se 2.005 3.529 -0.005", "Se 4.058 -0.028 -0.005"], "at_the_reference": ["Zn -0.173 -0.099 -1.841", "Zn -1.617 0.760 0.524", "Zn -0.149 -1.783 0.526", "Zn 2.442 1.410 0.981", "Se 1.854 -1.103 -3.120", "Se -0.029 2.158 -3.121", "Se -1.914 1.118 3.078", "Se 0.012 -2.217 3.080", "Se 1.886 -3.325 0.016", "Se -1.937 3.295 0.016", "Se -1.986 -3.418 -0.012", "Se -3.953 -0.010 -0.012", "Se -2.006 -1.158 -3.206", "Se 2.032 1.174 3.307", "Se 2.012 3.524 -0.011", "Se 4.058 -0.019 -0.011"]}, "notes_on_the_results": {"doubts": ["In these narrow cells the rebonded form of such a vacancy differs by up to 0.06 eV in r²SCAN between directions that are alike in the perfect crystal. By an estimate that shifts a site's energy by up to about 0.025 eV, which can be over 100% of it."]}, "run_times": ["r²SCAN relaxation of the perfect crystal, in the DFT code (2 atoms): 9 s on 8 vCPUs (AMD EPYC).", "r²SCAN relaxation of a fault, with single points of it and of the perfect crystal, in the DFT code (20 atoms): 309 s on 16 vCPUs (Intel Xeon).", "a search of a guest's sites and forms on the learned potential PET-MAD (240 atoms): 96 s on 16 vCPUs (AMD EPYC).", "r²SCAN runs of the wide cell without a guest, in the DFT code, 2 runs (240 atoms): 84 to 770 s each on 16 vCPUs (Intel Xeon).", "r²SCAN relaxation and single point of a guest at one site, in the DFT code, 25 runs (239 atoms): 1,323 to 5,963 s each on 16 vCPUs (AMD EPYC, AMD EPYC 9755, Intel Xeon, Intel Xeon Platinum 8259CL).", "HSE06 single points on r²SCAN's structures, in the DFT code (239 atoms): 106 s on one H100.", "PBEsol search for the perfect crystal's volume, in the DFT code (2 atoms): 4 s on 8 vCPUs (AMD EPYC).", "PBEsol single points on r²SCAN's structures, in the DFT code, 3 runs (239 atoms): 453 to 963 s each on 16 vCPUs (AMD EPYC 9755, Intel Xeon Platinum 8259CL)."]}